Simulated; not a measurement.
{"property": "local vibrational modes of a defect", "host": "3C-SiC", "formula": "SiC", "defect": "B on a site of Si paired with N on a site of C", "symbol": "B_Si–N_C", "charge": "0", "space_group_of_the_host": "F-43m", "series": ["Local modes of B on a site of Si paired with another defect, in 3C-SiC", "Local modes of B_Si–N_C in 3C-SiC, by charge", "Local modes of B_Si–N_C(0) across hosts"], "method": "Every value is calculated by DFT, and not measured, in the plane-wave PAW program VASP 6.6.1, and is in the meta-GGA r²SCAN unless it's under another method's name. The cell has 90 sites, on the lattice of r²SCAN in our DFT code, with one mean-value k-point, a cutoff of 500 eV and the PAW files B_GW, C_GW_new, N_GW_new and Si. Each run began with a rough one in PBEsol. The form and spin that it starts from were the lowest at this charge in HSE06, in a search of many sites, shapes and spins in our DFT code, on an earlier build, in which this charge is stable for some Fermi levels. That leaves out states whose carrier spreads into the host's bands. Such a search misses a lower form in about 4% of cases. r²SCAN relaxed that start, and moved each light atom (B#2 and N#1) by ±0.02 Å along three axes. The other force constants began as the perfect supercell's in r²SCAN, with guessed springs for new bonds. Those that a local mode needs were then calculated, by further moves along it, until at least 95% of it lay along calculated moves. That analysis is by our own code. To compare methods, the screened hybrid HSE06 and the GGAs PBEsol and RPBE were each set to relax the defect in that cell, and to move one light atom there along its stiffest axis. All keep that one lattice. Each method's own would change its values. There is no dispersion term, spin–orbit coupling, temperature or zero-point expansion of the lattice.", "lab_check": "For modes of heavier atoms, r²SCAN passed a check against 45 measured lines in semiconductors, with none in an oxide. It found no mode for one. Its harmonic values of the rest were 2.0% off on average and 9% at worst, and its changes between defects in one host were 8% off, with the right sign in 269 of the 270 that were over 3%. HSE06 was about 2% off, and PBEsol and RPBE 3 to 4% too low. Over both H and heavier atoms, 45 isotope shifts were 4.6% off. Most of the measured lines were read in abstracts, reviews and tables, and no mode in a gap of the host's bands was among them.", "known_error": "In 95 defects in oxides, nitrides and other crystals with wide gaps, a cell of about twice this size changed local modes by 0.5% on average and 2.6% at most, but for one that relaxed otherwise. A 2×2×2 k-mesh changed those of about 120 defects by 0.2% on average and 3% at most. Harder PAW files at 950 eV changed 115 defects' modes by 0.5% on average and 7% at most. Moving every atom changed three defects' by at most 0.2%. A mode near a band's edge can count as local in one cell and not in another, and one can be missed if it's weakly localised, above all in a gap, or if it lies mostly on a displaced neighbour. Under 1,000 cm⁻¹ HSE06's values, which come from its forces, are now and then rough. ", "definitions": "A local mode here lies outside the perfect crystal's phonon bands (over 1% above their top, or in a gap and 2.5% clear of them), and has at least 30% of its kinetic energy on the light atoms and their neighbours. The defect's other atoms may have modes of their own, which are given apart, and only where they were calculated and lie over 2% above the bands. The point group is that of the atoms within about 3 Å of the defect, to 0.05 Å. Modes that it makes degenerate are given as one, at their mean, since the cell's shape and its k-points can split them, and can lower the point group too. Wavenumbers are harmonic unless they're called anharmonic, and are for each element's commonest isotope. Whether a mode shows in infrared absorption or Raman scattering isn't calculated. A light atom's force constants and own wavenumbers are with every other atom held, along its three principal axes, and aren't lines of a spectrum. Its quartiles are those of the wavenumbers among which its kinetic energy along that axis is shared once all atoms move. Inside the host's bands these are rough, since they rest mostly on the perfect crystal's force constants, and are no sharp lines. A small v is a vacancy.", "structure_in_r²SCAN": {"shape": "One N lies on a 4-fold site of C, with 3 Si at 1.80 to 1.81 Å. One B lies 0.36 Å from a 4-fold site of Si, with 3 C at 1.66 Å. Those two atoms are 2.41 Å apart.", "point_group": "C3v", "atoms_Å": {"N#1": "0.000 0.000 0.000", "B#2": "1.389 -1.395 1.390", "C#3": "2.209 -0.207 2.210", "C#4": "0.202 -2.215 2.212", "C#5": "2.212 -2.215 0.203", "Si#6": "-0.984 -1.149 -0.983", "Si#7": "1.149 0.985 -0.985", "Si#8": "-0.987 0.983 1.149"}, "largest_force_left_eV/Å": 0.009}, "electrons_in_r²SCAN": {"net_spin_μB": 0, "least_gap_within_one_spin_at_the_k_point_eV": 2.77, "energies_of_other_net_spins_above_it_unrelaxed_eV": {"2 μB": 2.74}}, "top_of_the_host's_phonon_bands_in_r²SCAN": "965 cm⁻¹, from the force constants of a perfect cell of 216 sites. Those lack the long-range field of the longest longitudinal optical waves, which may lie higher, or in a gap. Without that field a gap among the optical bands can also close, and a mode in it then isn't listed.", "local_modes": "In r²SCAN none was found about B#2 and N#1, whose motion is shared among the host's own modes, or only weakly localised.", "light_atoms_in_r²SCAN": [{"atom": "B#2", "neighbours_Å": {"C#3": 1.66, "C#4": 1.661, "C#5": 1.661}, "principal_axes": [{"axis": "-0.52 -0.80 -0.29", "force_constant_eV/Å²": 21.6, "own_wavenumber_cm⁻¹": 731, "quartiles_cm⁻¹": [580, 730, 880]}, {"axis": "0.63 -0.13 -0.76", "force_constant_eV/Å²": 21.5, "own_wavenumber_cm⁻¹": 729, "quartiles_cm⁻¹": [580, 730, 900]}, {"axis": "0.58 -0.58 0.58", "force_constant_eV/Å²": 10.4, "own_wavenumber_cm⁻¹": 508, "quartiles_cm⁻¹": [340, 470, 610]}]}, {"atom": "N#1", "neighbours_Å": {"Si#6": 1.804, "Si#7": 1.805, "Si#8": 1.806}, "principal_axes": [{"axis": "-0.47 -0.81 -0.35", "force_constant_eV/Å²": 25.8, "own_wavenumber_cm⁻¹": 708, "quartiles_cm⁻¹": [730, 730, 780]}, {"axis": "0.67 -0.07 -0.74", "force_constant_eV/Å²": 25.6, "own_wavenumber_cm⁻¹": 706, "quartiles_cm⁻¹": [730, 730, 770]}, {"axis": "0.57 -0.58 0.58", "force_constant_eV/Å²": 10.8, "own_wavenumber_cm⁻¹": 458, "quartiles_cm⁻¹": [280, 420, 510]}]}], "own_wavenumber_of_B#2_along_its_stiffest_axis": {"by_method_cm⁻¹": {"r²SCAN": 731, "HSE06": 749, "PBEsol": 729, "RPBE": 732}, "methods'_range_as_%_of_their_mean": 2.8}, "bonds_by_method_Å": {"mean from B#2 to C#3, C#4 and C#5": {"r²SCAN": 1.661, "HSE06": 1.659, "PBEsol": 1.664, "RPBE": 1.664}, "mean from N#1 to Si#6, Si#7 and Si#8": {"r²SCAN": 1.805, "HSE06": 1.804, "PBEsol": 1.823, "RPBE": 1.823}}, "host_crystal": {"primitive_cell_Å": ["2.1783 -2.1783 0.0000", "-2.1783 0.0000 -2.1783", "2.1783 2.1783 0.0000"], "supercell_matrices": {"90 sites": [[1, 2, 4], [-1, 3, 1], [-4, -3, -2]]}}, "run_times": ["r²SCAN relaxation, force constants and local modes, in VASP, in the small cell (90 atoms): 2,931 s on 16 vCPUs (AMD EPYC).", "HSE06 relaxation and displacements, in VASP, in the small cell (90 atoms): 631 s on 16 vCPUs (Intel Xeon).", "PBEsol relaxation and displacements, in VASP, in the small cell (90 atoms): 114 s on 16 vCPUs (AMD EPYC).", "RPBE relaxation and displacements, in VASP, in the small cell (90 atoms): 163 s on 16 vCPUs (AMD EPYC).", "r²SCAN single point at another spin, in VASP, in the small cell (90 atoms): 117 s on 16 vCPUs (AMD EPYC)."]}